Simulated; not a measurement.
{"material": "P6₃/mmc C(0001) on P2₁/c HfO₂(10-1)", "family": "metals on semiconductors and insulators", "design": {"substrate": "HfO2", "film": "C P6_3/mmc", "fit": 1}, "method": "One abrupt interface between two stoichiometric slabs in vacuum, at 0 K, with the film strained to the substrate. Indices are on the axes of each space group's standard setting. Each crystal was relaxed beforehand in r²SCAN+rVV10 in VASP. The learned potential PET-MAD ranked its faces and endings, and with D3 chose the arrangement, and but for magnetic metals and some other magnets set the film's thinning and inner displacements and each slab's far face, which DFT holds as they are. r²SCAN+rVV10 in our DFT code (PAW, 480 eV, dipole correction) relaxed up to 6 Å on each side of the interface, and the same atoms of each slab alone, for up to three pairs of endings. The values are those of the pair with the highest work of separation less the cost of its two cuts, which is the potential's less what the bare slabs gain in DFT. Band edges are those of the unstrained bulk crystals in HSE06, plus any spin–orbit shift from r²SCAN in VASP, lined up by the atoms' potentials in each slab's middle, and followed to the interface along any field there.", "check_against_measurements": {"summary": "The barriers were compared with published measurements on 249 pairs, whatever face was measured and with a pair's two barriers related by its measured gap, and were 0.45 eV off for electrons and 0.53 for holes (root mean square), with the largest misses on wide gaps. Their differences between two substrates under one metal beat predicting none, though for electrons only narrowly without the gaps of over 5 eV, but those between two metals on one substrate didn't: they were 0.44 eV off against 0.38, though 70% of those measured at 0.2 eV or more had the right sign. The works were compared with those of 62 pairs, mostly from liquid drops on ceramics or glass and then raised by 28% (the median by which the solid metals' calculated surface energies exceed their liquids' measured surface tensions), and were 0.76 J/m² too high on average, most of all on nitrides, SiC and diamond, and their differences were worse than predicting none (1.04 against 0.54 J/m²). The dipole is unchecked. Where two metals' barriers were calculated to differ by 0.65 eV or more, the measured difference was typically a third of that, so a ranking of metals is the calculation's, and may not hold in real contacts. The 25 electron barriers that were calculated at 0.6 eV or less, with 1.5 eV or more for holes, were 0.5 eV too low on average. About a fifth of the library was added after this comparison: most of its magnets, ordered alloys and semimetals, every crystal of over 24 atoms, and those with Pr, Nd or a noble gas. Eleven electron barriers with those metals, seven of them Cr's, were then 0.77 eV off, or 0.43 without Cr on BN, which was 2.2 eV too low. Three more were stopped unfinished.", "properties": {"electron barrier": {"bar": "missed, with an error in a change of substrate of 0.63 eV, against a bar of 0.40 and 1.31 for predicting no change", "least_change_taken_as_resolved": "0.65 eV"}, "hole barrier": {"bar": "missed, with an error in a change of substrate of 0.80 eV, against a bar of 0.40 and 1.71 for predicting no change", "least_change_taken_as_resolved": "0.8 eV"}}, "failed": {"a barrier's change between two metals on one substrate": "an error of 0.44 eV, against a bar of 0.40 and 0.38 for predicting no change", "work of separation": "an error in a change of 1.04 J/m², against a bar of 0.45 and 0.54 for predicting no change"}}, "known_limit": "Against measurements of liquid metals on crystals with a gap, this method's works of separation did worse than predicting no change. They are those of ideal, clean faces, and can be many times the measured ones, above all on diamond, SiC and nitrides.", "warnings": ["Nothing tests how far the two crystals would react in time, or whether this interface could be grown. Other faces, endings or oxygen contents can give very different values."], "caution": "Some of these results are doubtful; see the notes after them.", "substrate": {"formula": "HfO2", "space_group": "P2_1/c", "lattice_lengths_A": [5.093, 5.17, 5.267], "face": "(10-1)", "cells_in_the_ending": 1, "outer_planes_before_relaxing": "O, HfO at 0.7 Å, HfO at 1.1 Å, O₂ at 1.9 Å (the cut goes through a plane of O₂, and leaves it partly filled, with O)", "on_the_relaxed_bare_face": "each element's outermost atom lies at a depth of 0.0 Å for O and 0.9 Å for Hf", "hse06_gap_eV": 5.67, "r2scan_rvv10_gap_without_spin_orbit_coupling_eV": 4.57, "spin_orbit_coupling_included": true, "bare_ionisation_energy_eV": 7.57, "bare_electron_affinity_eV": 1.91}, "film": {"formula": "C", "space_group": "P6_3/mmc", "lattice_lengths_A": [2.456, 2.456, 6.64], "face": "(0001)", "cells_in_the_ending": 1, "outer_planes_before_relaxing": "C₂, C₂ at 3.3 Å", "note": "The lattice lengths are the unstrained crystal's, and the bare levels the strained film's.", "bare_work_function_eV": 4.08}, "fit": "14 cells of C(0001) on 2 of HfO₂(10-1), with [10-10] along [111], in 69.3 Å² and 232 atoms; the film is strained by −0.5% and −4.8% in the plane and −0.8% along its normal", "values": {"electron_barrier_eV": 2.71, "hole_barrier_eV": 2.95, "work_of_separation_J_per_m2": 0.31, "shortest_distance_across_A": 2.72, "interface_dipole_eV": -0.54}, "standard_errors": {"electron_barrier_eV": 0.19, "hole_barrier_eV": 0.19, "interface_dipole_eV": 0.19}, "definitions": {"electron_barrier_eV": "The substrate's conduction edge less the Fermi level.", "hole_barrier_eV": "The Fermi level less the substrate's valence edge.", "work_of_separation_J_per_m2": "The energy to part the interface into two relaxed slabs, with the film still strained.", "shortest_distance_across_A": "The shortest distance between an atom of the substrate and one of the film.", "interface_dipole_eV": "How far joining raises the film's levels against the substrate's, from where a common vacuum level puts them.", "standard_errors": "Rough allowances for tied endings, a field in a slab, charge in r²SCAN's bands or a semimetal's gap on the k-mesh. They aren't statistical, and leave out the method's own error."}, "search": ["the learned potential PET-MAD, with D3's dispersion, relaxed 32 placings, and has a work of separation of 0.23 J/m² for this one", "HfO₂ ends, before relaxing and in one cell of its face, in O, HfO at 0.7 Å, HfO at 1.1 Å, O₂ at 1.9 Å (the cut goes through a plane of O₂, and leaves it partly filled, with O)", "C ends, before relaxing and in one cell of its face, in C₂, C₂ at 3.3 Å"], "other_endings": [], "bonding": "shortest distance across 2.72 Å (C–O, the film's atom first); contacts within 1.17 times their covalent radii and 0.7 Å of both atoms' shortest: none", "structure": {"cell_A": [[5.17, 6.701, 0.0], [-5.17, 6.701, 0.0], [0.0, 0.0, 48.0]], "symbols": "O Hf O O Hf O O Hf O O Hf O O Hf O O Hf O O Hf O O Hf O O Hf O O Hf O O Hf O O Hf O O Hf O O Hf O O Hf O O Hf O O Hf O O Hf O O Hf O O Hf O O Hf O O Hf O O Hf O O Hf O O Hf O O Hf O O Hf O O Hf O O Hf O O Hf O O Hf O O Hf O O Hf O O Hf O O Hf O O Hf O O Hf O O Hf O O Hf O O Hf O C C C C C C C C C C C C C C C C C C C C C C C C C C C C C C C C C C C C C C C C C C C C C C C C C C C C C C C C C C C C C C C C C C C C C C C C C C C C C C C C C C C C C C C C C C C C C C C C C C C C C C C C C C C C C C C C", "substrate_atoms": 120, "positions_from_the_learned_potential_A": [[-0.41, 12.57, 7.36], [-0.17, 7.64, 8.29], [-1.22, 9.59, 8.26], [1.23, 2.55, 8.48], [0.09, 4.4, 8.67], [0.97, 6.37, 9.32], [-1.67, 7.42, 9.52], [-2.43, 9.39, 9.96], [-1.32, 11.38, 10.17], [1.33, 4.21, 10.5], [2.38, 6.15, 10.72], [-3.46, 8.09, 11.24], [-0.88, 9.22, 11.44], [-0.22, 11.1, 12.08], [3.93, 6.39, 12.23], [1.25, 5.92, 12.5], [0.21, 1.22, 12.61], [0.85, 3.14, 13.27], [-1.74, 10.94, 13.44], [2.8, 6.17, 14.07], [-1.33, 8.15, 14.21], [-3.84, 7.67, 14.47], [-2.8, 9.64, 14.61], [1.74, 4.88, 15.25], [4.32, 5.98, 15.41], [-0.21, 7.91, 16.04], [-1.25, 9.89, 16.18], [1.25, 2.71, 16.45], [0.21, 4.68, 16.59], [0.85, 6.62, 17.22], [-1.74, 7.72, 17.38], [-2.37, 9.66, 18.02], [-1.33, 11.63, 18.16], [1.33, 4.45, 18.42], [2.37, 6.43, 18.56], [-3.43, 8.36, 19.2], [-0.85, 9.46, 19.36], [-0.21, 11.4, 19.99], [3.92, 6.67, 20.13], [1.25, 6.19, 20.4], [0.21, 1.47, 20.54], [0.85, 3.4, 21.17], [3.43, 4.5, 21.33], [2.79, 6.42, 21.99], [-1.33, 8.41, 22.11], [-3.83, 7.95, 22.38], [2.37, 3.24, 22.52], [1.69, 5.11, 23.15], [4.26, 6.25, 23.41], [-0.2, 8.19, 23.89], [-1.26, 10.13, 24.1], [1.27, 2.96, 24.44], [0.17, 4.95, 24.65], [-4.2, 6.91, 25.03], [-1.53, 7.99, 25.36], [-2.49, 9.94, 25.93], [3.83, 5.07, 26.14], [1.37, 4.76, 26.36], [2.42, 6.71, 26.34], [-3.03, 8.47, 27.23], [-0.41, 5.87, 7.36], [-0.17, 0.94, 8.29], [-1.22, 2.89, 8.26], [1.23, 9.25, 8.48], [0.09, 11.1, 8.67], [-4.2, 6.37, 9.32], [3.5, 7.42, 9.52], [2.74, 9.39, 9.96], [-1.32, 4.68, 10.17], [1.33, 10.91, 10.5], [-2.79, 6.15, 10.72], [1.71, 8.09, 11.24], [-0.88, 2.51, 11.44], [-0.22, 4.4, 12.08], [-1.24, 6.39, 12.23], [-3.92, 5.92, 12.5], [0.21, 7.92, 12.61], [0.85, 9.84, 13.27], [-1.74, 4.24, 13.44], [-2.37, 6.17, 14.07], [3.84, 8.15, 14.21], [1.33, 7.67, 14.47], [2.37, 9.64, 14.61], [-3.43, 4.88, 15.25], [-0.85, 5.98, 15.41], [-0.21, 1.21, 16.04], [-1.25, 3.19, 16.18], [1.25, 9.41, 16.45], [0.21, 11.38, 16.59], [-4.32, 6.62, 17.22], [3.43, 7.72, 17.38], [2.8, 9.66, 18.02], [-1.33, 4.93, 18.16], [1.33, 11.15, 18.42], [-2.8, 6.43, 18.56], [1.74, 8.36, 19.2], [-0.85, 2.76, 19.36], [-0.21, 4.7, 19.99], [-1.25, 6.67, 20.13], [-3.92, 6.19, 20.4], [0.21, 8.17, 20.54], [0.85, 10.11, 21.17], [-1.74, 4.5, 21.33], [-2.38, 6.42, 22.0], [3.84, 8.41, 22.11], [1.34, 7.95, 22.37], [2.37, 9.95, 22.51], [-3.48, 5.12, 23.15], [-0.89, 6.25, 23.4], [-0.21, 1.49, 23.9], [-1.25, 3.42, 24.1], [1.27, 9.66, 24.43], [0.16, 11.66, 24.65], [0.98, 6.91, 25.04], [3.66, 7.99, 25.42], [-2.5, 3.25, 25.92], [-1.33, 5.09, 26.14], [1.38, 11.48, 26.35], [-2.74, 6.7, 26.3], [2.05, 8.51, 27.19], [1.66, 5.86, 40.64], [2.15, 4.57, 40.64], [1.67, 5.89, 37.04], [3.03, 5.74, 37.04], [1.63, 5.85, 33.21], [2.12, 4.55, 33.27], [1.3, 6.4, 29.73], [2.68, 6.24, 29.61], [1.3, 3.47, 40.64], [-3.39, 8.88, 40.64], [1.3, 3.5, 37.04], [-2.51, 10.05, 37.04], [1.27, 3.44, 33.27], [-3.42, 8.86, 33.49], [0.95, 3.99, 29.65], [2.31, 3.83, 29.79], [-0.92, 2.51, 40.64], [-0.44, 1.22, 40.64], [-0.92, 2.54, 37.04], [0.44, 2.39, 37.04], [-0.96, 2.49, 33.21], [-0.46, 1.2, 33.27], [-1.28, 3.05, 29.78], [0.09, 2.88, 29.68], [3.88, 6.82, 40.64], [-0.81, 12.23, 40.64], [3.88, 6.85, 37.04], [-5.1, 6.7, 37.04], [3.86, 6.8, 33.27], [-0.84, 12.22, 33.49], [3.54, 7.35, 29.66], [-0.27, 0.49, 29.81], [-1.66, 11.12, 40.64], [-1.18, 9.84, 40.64], [-1.66, 11.16, 37.04], [-0.3, 11.01, 37.04], [-1.7, 11.11, 33.49], [-1.22, 9.83, 33.71], [3.17, 4.94, 29.78], [-0.65, 11.5, 30.06], [-2.03, 8.73, 40.64], [-1.54, 7.45, 40.64], [-2.03, 8.77, 37.04], [-0.66, 8.61, 37.04], [-2.07, 8.72, 33.7], [-1.57, 7.43, 33.76], [-2.39, 9.27, 30.1], [-1.02, 9.12, 30.28], [-4.24, 7.77, 40.64], [-3.76, 6.49, 40.64], [-4.24, 7.81, 37.04], [-2.88, 7.66, 37.04], [-4.28, 7.76, 33.49], [-3.8, 6.48, 33.7], [0.58, 1.6, 29.83], [-3.24, 8.16, 30.12], [0.56, 12.08, 40.64], [1.04, 10.8, 40.64], [0.56, 12.12, 37.04], [-3.25, 5.26, 37.04], [0.52, 12.07, 33.7], [1.02, 10.78, 33.76], [0.2, 12.62, 30.07], [-3.61, 5.76, 30.28], [0.19, 9.69, 40.64], [0.67, 8.4, 40.64], [0.19, 9.72, 37.04], [1.55, 9.57, 37.04], [0.16, 9.67, 33.76], [0.64, 8.38, 33.61], [-0.17, 10.22, 30.27], [1.21, 10.06, 30.27], [-0.18, 7.29, 40.64], [0.3, 6.01, 40.64], [-0.18, 7.33, 37.04], [1.18, 7.18, 37.04], [-0.21, 7.27, 33.61], [0.27, 6.0, 33.36], [-0.52, 7.82, 30.25], [0.83, 7.67, 30.03], [-0.55, 4.9, 40.64], [-0.07, 3.62, 40.64], [-0.55, 4.94, 37.04], [0.81, 4.79, 37.04], [-0.59, 4.89, 33.36], [-0.1, 3.6, 33.21], [-0.9, 5.44, 30.0], [0.45, 5.29, 29.73], [-2.4, 6.34, 40.64], [-1.91, 5.05, 40.64], [-2.4, 6.37, 37.04], [-1.03, 6.22, 37.04], [-2.43, 6.32, 33.76], [-1.94, 5.03, 33.61], [-2.75, 6.87, 30.28], [-1.38, 6.72, 30.25], [-2.77, 3.94, 40.64], [2.89, 9.36, 40.64], [-2.76, 3.98, 37.04], [-1.4, 3.83, 37.04], [-2.79, 3.92, 33.61], [2.85, 9.35, 33.37], [-3.11, 4.47, 30.26], [-1.76, 4.33, 30.03], [2.03, 8.25, 40.64], [2.52, 6.97, 40.64], [2.04, 8.29, 37.04], [3.4, 8.14, 37.04], [1.99, 8.24, 33.36], [2.48, 6.95, 33.2], [1.69, 8.78, 30.05], [3.04, 8.64, 29.79]], "relaxed_positions_A": [[-0.41, 12.57, 7.36], [-0.17, 7.64, 8.29], [-1.22, 9.59, 8.26], [1.23, 2.55, 8.48], [0.09, 4.4, 8.67], [0.97, 6.37, 9.32], [-1.67, 7.42, 9.52], [-2.43, 9.39, 9.96], [-1.32, 11.38, 10.17], [1.33, 4.21, 10.5], [2.38, 6.15, 10.72], [-3.46, 8.09, 11.24], [-0.88, 9.22, 11.44], [-0.22, 11.1, 12.08], [3.93, 6.39, 12.23], [1.25, 5.92, 12.5], [0.21, 1.22, 12.61], [0.85, 3.14, 13.27], [-1.74, 10.94, 13.44], [2.8, 6.17, 14.07], [-1.33, 8.15, 14.21], [-3.84, 7.67, 14.47], [-2.8, 9.64, 14.61], [1.74, 4.88, 15.25], [4.32, 5.98, 15.41], [-0.21, 7.91, 16.04], [-1.25, 9.89, 16.18], [1.25, 2.71, 16.45], [0.21, 4.68, 16.59], [0.85, 6.62, 17.22], [-1.74, 7.72, 17.38], [-2.37, 9.66, 18.02], [-1.33, 11.63, 18.16], [1.33, 4.45, 18.42], [2.37, 6.43, 18.56], [-3.43, 8.36, 19.2], [-0.85, 9.46, 19.36], [-0.21, 11.4, 19.99], [3.92, 6.67, 20.13], [1.25, 6.19, 20.4], [0.21, 1.47, 20.54], [0.85, 3.4, 21.17], [3.43, 4.5, 21.33], [2.8, 6.42, 21.99], [-1.33, 8.43, 22.09], [-3.83, 7.95, 22.38], [2.37, 3.24, 22.52], [1.74, 5.13, 23.18], [4.32, 6.25, 23.33], [-0.2, 8.19, 23.87], [-1.24, 10.14, 24.1], [1.25, 2.97, 24.42], [0.16, 4.95, 24.62], [-4.3, 6.94, 25.11], [-1.73, 7.95, 25.14], [-2.49, 9.95, 25.9], [3.81, 5.1, 26.1], [1.36, 4.74, 26.32], [2.38, 6.7, 26.35], [-2.9, 8.49, 27.22], [-0.41, 5.87, 7.36], [-0.17, 0.94, 8.29], [-1.22, 2.89, 8.26], [1.23, 9.25, 8.48], [0.09, 11.1, 8.67], [-4.2, 6.37, 9.32], [3.5, 7.42, 9.52], [2.74, 9.39, 9.96], [-1.32, 4.68, 10.17], [1.33, 10.91, 10.5], [-2.79, 6.15, 10.72], [1.71, 8.09, 11.24], [-0.88, 2.51, 11.44], [-0.22, 4.4, 12.08], [-1.24, 6.39, 12.23], [-3.92, 5.92, 12.5], [0.21, 7.92, 12.61], [0.85, 9.84, 13.27], [-1.74, 4.24, 13.44], [-2.37, 6.17, 14.07], [3.84, 8.15, 14.21], [1.33, 7.67, 14.47], [2.37, 9.64, 14.61], [-3.43, 4.88, 15.25], [-0.85, 5.98, 15.41], [-0.21, 1.21, 16.04], [-1.25, 3.19, 16.18], [1.25, 9.41, 16.45], [0.21, 11.38, 16.59], [-4.32, 6.62, 17.22], [3.43, 7.72, 17.38], [2.8, 9.66, 18.02], [-1.33, 4.93, 18.16], [1.33, 11.15, 18.42], [-2.8, 6.43, 18.56], [1.74, 8.36, 19.2], [-0.85, 2.76, 19.36], [-0.21, 4.7, 19.99], [-1.25, 6.67, 20.13], [-3.92, 6.19, 20.4], [0.21, 8.17, 20.54], [0.85, 10.11, 21.17], [-1.74, 4.5, 21.33], [-2.37, 6.43, 22.0], [3.83, 8.42, 22.1], [1.35, 7.95, 22.37], [2.37, 9.95, 22.51], [-3.44, 5.14, 23.19], [-0.82, 6.23, 23.3], [-0.22, 1.49, 23.89], [-1.25, 3.43, 24.09], [1.25, 9.67, 24.41], [0.15, 11.67, 24.63], [0.88, 6.93, 25.1], [3.51, 7.96, 25.28], [-2.51, 3.25, 25.9], [-1.35, 5.12, 26.1], [1.36, 11.47, 26.33], [-2.75, 6.7, 26.29], [2.06, 8.53, 27.16], [1.54, 5.66, 40.29], [2.03, 4.38, 40.29], [1.55, 5.7, 36.69], [2.91, 5.54, 36.69], [1.6, 5.84, 32.98], [2.09, 4.55, 33.02], [1.38, 6.39, 29.56], [2.76, 6.22, 29.45], [1.18, 3.27, 40.29], [-3.51, 8.68, 40.29], [1.18, 3.3, 36.69], [-2.63, 9.85, 36.69], [1.24, 3.44, 33.03], [-3.45, 8.86, 33.25], [1.03, 3.98, 29.51], [2.39, 3.82, 29.67], [-1.04, 2.31, 40.29], [-0.56, 1.03, 40.29], [-1.04, 2.35, 36.69], [0.32, 2.19, 36.69], [-0.98, 2.49, 32.99], [-0.49, 1.2, 33.03], [-1.2, 3.03, 29.64], [0.17, 2.87, 29.54], [3.76, 6.62, 40.29], [-0.93, 12.03, 40.29], [3.76, 6.65, 36.69], [-5.22, 6.5, 36.69], [3.82, 6.79, 33.02], [-0.87, 12.21, 33.23], [3.61, 7.33, 29.52], [-0.19, 0.48, 29.68], [-1.78, 10.93, 40.29], [-1.29, 9.64, 40.29], [-1.78, 10.96, 36.69], [-0.41, 10.81, 36.69], [-1.72, 11.1, 33.23], [-1.24, 9.83, 33.47], [3.25, 4.93, 29.63], [-0.57, 11.49, 29.92], [-2.15, 8.53, 40.29], [-1.66, 7.25, 40.29], [-2.15, 8.57, 36.69], [-0.78, 8.42, 36.69], [-2.1, 8.72, 33.47], [-1.61, 7.42, 33.54], [-2.31, 9.26, 30.0], [-0.94, 9.1, 30.17], [-4.36, 7.58, 40.29], [-3.88, 6.29, 40.29], [-4.36, 7.61, 36.69], [-3.0, 7.46, 36.69], [-4.31, 7.75, 33.24], [-3.83, 6.48, 33.47], [0.66, 1.59, 29.73], [-3.16, 8.15, 30.02], [0.44, 11.88, 40.29], [0.92, 10.6, 40.29], [0.44, 11.92, 36.69], [-3.37, 5.07, 36.69], [0.49, 12.07, 33.46], [0.98, 10.78, 33.54], [0.28, 12.6, 29.93], [-3.53, 5.75, 30.14], [0.07, 9.49, 40.29], [0.55, 8.21, 40.29], [0.07, 9.53, 36.69], [1.43, 9.37, 36.69], [0.13, 9.67, 33.54], [0.62, 8.38, 33.41], [-0.09, 10.21, 30.15], [1.28, 10.04, 30.14], [-0.3, 7.1, 40.29], [0.18, 5.81, 40.29], [-0.3, 7.13, 36.69], [1.06, 6.98, 36.69], [-0.24, 7.27, 33.4], [0.23, 6.0, 33.16], [-0.44, 7.81, 30.12], [0.91, 7.66, 29.88], [-0.67, 4.7, 40.29], [-0.19, 3.42, 40.29], [-0.67, 4.74, 36.69], [0.69, 4.59, 36.69], [-0.62, 4.89, 33.16], [-0.13, 3.6, 32.99], [-0.82, 5.42, 29.83], [0.53, 5.27, 29.56], [-2.52, 6.14, 40.29], [-2.03, 4.85, 40.29], [-2.52, 6.17, 36.69], [-1.15, 6.02, 36.69], [-2.46, 6.32, 33.54], [-1.97, 5.03, 33.4], [-2.67, 6.86, 30.17], [-1.3, 6.7, 30.09], [-2.89, 3.75, 40.29], [2.77, 9.16, 40.29], [-2.88, 3.78, 36.69], [-1.52, 3.63, 36.69], [-2.83, 3.92, 33.41], [2.82, 9.34, 33.17], [-3.03, 4.45, 30.11], [-1.68, 4.31, 29.86], [1.91, 8.05, 40.29], [2.4, 6.77, 40.29], [1.92, 8.09, 36.69], [3.28, 7.94, 36.69], [1.97, 8.24, 33.17], [2.45, 6.95, 32.99], [1.77, 8.76, 29.92], [3.12, 8.62, 29.67]], "largest_force_eV_per_A": 0.154}, "notes_on_the_results": {"warnings": ["HfO₂'s bare levels, and so the dipole, are those of its partly filled plane, and may be far from a real surface's. So may the line-up, where the crystals hardly bond.", "C has few states at its Fermi level, which its faces, strain or doping can therefore move, and it's calculated without spin–orbit coupling. On this k-mesh its slab shows a gap of 0.39 eV, within which that level is unsure, and the standard errors allow half of it."]}, "run_times": ["structure search with the learned potential PET-MAD and D3 (232 atoms): 958 s on 16 vCPUs (AMD EPYC).", "r²SCAN+rVV10 potentials and edges of a bulk crystal in our DFT code (12 atoms): 13 s on 16 vCPUs (AMD EPYC).", "HSE06 band edges of a bulk crystal in our DFT code (12 atoms): 9 s on 16 vCPUs (AMD EPYC).", "r²SCAN+rVV10 relaxation of a slab in our DFT code, 4 runs (112 to 232 atoms): 155 to 1,270 s each on 16 vCPUs (Intel Xeon).", "r²SCAN+rVV10 single point of a slab in our DFT code (232 atoms): 458 s on 60 vCPUs (AMD EPYC).", "r²SCAN+rVV10 single point of a slab in our DFT code, 2 runs (112 to 120 atoms): 157 to 645 s each on 16 vCPUs (Intel Xeon)."]}